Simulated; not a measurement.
{"title": "Diffusion of K through NbO-type WN, as an interstitial", "series": ["Guests in NbO-type WN, between the sites", "K in conducting nitrides, between the sites"], "method": "Plane-wave PAW DFT in our DFT code, in a neutral periodic cell of the ideal crystal, of fixed size, at 0 K, with no zero-point energy or spin–orbit coupling. The learned potentials PET-MAD-S 1.6 and PET-OMat-S 1.0 proposed starting structures, and give none of the values. r²SCAN relaxed them with quicker settings: a 2×2×2 k-mesh, a smearing of 0.2 eV, coarser grids, larger cores for a host's late metals, and plane waves that fade out around 390 eV. r²SCAN's energies are single points at those structures, on a 6×6×6 mesh (interpolated from a coarser one) with that cutoff at 510 eV and a search for lower electronic and magnetic states, and are extrapolated from a smearing of 0.1 eV to none. PBEsol, RPBE and optB86b-vdW gave single points on the coarse mesh, with spin only where r²SCAN has moments and with those structures stretched to each one's own lattice, and take r²SCAN's correction for the mesh.", "search": "As the barrier was high, each potential led a search of its own. In the one that is kept, the potential found 16 forms and tried 60 paths between them. Over both, r²SCAN made 38 relaxations, screened the saddles that could matter by single points, and made 7 climbing-image elastic bands, from bent starts. No saddle's vibrations were calculated. The search lets the guest push out a host atom that stays near, but adds no other defect to the ideal crystal. This is diffusion through the perfect lattice, while in a real film grain boundaries are often much faster.", "definitions": "The migration barrier is the highest saddle of the lowest path found on which the guest can travel without end, over the defect's lowest form. The highest saddle over the guest's own element is the solution energy plus the barrier. The guest comes from body-centred cubic K. A relaxation volume is by how much the defect would swell a free crystal, and directions are on the conventional cell's three axes.", "known_errors": "Interstitials' barriers in compounds haven't been checked against measurements. In tests, a final mesh 1.6 times as dense moved 9 barriers by 0.01 eV on average (0.4% of their size, and 0.03 eV at most), and 21 vacancies' formation energies by 0.03 eV on average (1.4% of their size, and 0.13 eV at most). Cells of twice the size moved 14 barriers by 0.09 eV on average (3.0% of their size, and 0.39 eV at most), and 12 vacancies' formation energies by 0.07 eV on average (2.3% of their size, and 0.29 eV at most). VASP in our DFT code's place moved 7 barriers by 0.01 eV on average (0.3% of their size, and 0.02 eV at most), and 4 vacancies' formation energies by 0.01 eV on average (0.3% of their size, and 0.02 eV at most). The search can miss a lower path or form. Of 53 routes that a test searched again, twice as hard and with other potentials, 4 ended with a saddle or a resting form over 0.1 eV lower, and 2 with one that much higher, by up to 23% of the barrier. ", "host": {"name": "NbO-type WN", "structure": "NbO type, which is rock salt with ordered vacancies on a quarter of both sites", "space_group": "Pm-3m (221)", "r²SCAN lattice constants, Å": [4.101, 4.101, 4.101], "r²SCAN bulk modulus, GPa": 371, "supercell": "96 sites, at least 11.6 Å from their images", "formation energy, eV per atom": {"r²SCAN": -0.48, "PBEsol": -0.55, "RPBE": -0.24, "optB86b-vdW": -0.54}, "r²SCAN mean Bader charges, e": {"W": 1.51, "N": -1.51}, "r²SCAN chemical potentials, in eV from the pure elements'": {"W-rich": {"W": 0.0, "N": -0.96}, "N-rich": {"W": -0.96, "N": 0.0}}}, "values": {"migration barrier, eV": {"r²SCAN": 3.44, "PBEsol": 3.99, "RPBE": 3.7, "optB86b-vdW": 3.93}, "solution energy, eV": {"r²SCAN": 6.45, "PBEsol": 5.71, "RPBE": 6.58, "optB86b-vdW": 5.6}, "highest saddle over the guest's own element, eV": {"r²SCAN": 9.89, "PBEsol": 9.7, "RPBE": 10.27, "optB86b-vdW": 9.53}, "directions": "That barrier is for travel in all three dimensions.", "agreement": "r²SCAN, PBEsol, RPBE and optB86b-vdW put the migration barrier from 3.44 to 3.99 eV, a spread of 16% of r²SCAN's value."}, "rates": {"about": "Each is log₁₀ of a rate in s⁻¹, as ν exp(−E/kT) with that functional's energy. ν is 12 THz, the frequency in a sine-shaped well of the limiting hop's r²SCAN height, length and mass. That leaves out the entropy and the number of equivalent hops, which can add two or more decades, and an error of 0.1 eV is 0.75 decades at 400 °C.", "one interstitial's passages over the highest saddle": {"100 °C": {"r²SCAN": -33.4, "PBEsol": -40.8, "RPBE": -36.9, "optB86b-vdW": -40.0}, "400 °C": {"r²SCAN": -12.7, "PBEsol": -16.8, "RPBE": -14.6, "optB86b-vdW": -16.4}, "800 °C": {"r²SCAN": -3.1, "PBEsol": -5.6, "RPBE": -4.3, "optB86b-vdW": -5.4}}}, "the lowest form, in r²SCAN": {"form": "The guest lies off the sites, 2.05 Å from the nearest.", "guest's nearest atoms' distances, Å": {"N": [2.24, 2.24, 2.24, 2.24, 2.24, 2.24]}, "guest's Bader charge, e": 0.52, "guest's Bader volume, Å³": 9.9, "guest's moment, μB": 0.0, "relaxation volume, Å³": 11.0, "atoms around the guest (x y z from it, Å)": "N 0.00 0.00 2.24; N 0.00 0.00 -2.24; N 0.00 -2.24 0.00; N -2.24 0.00 0.00; N 2.24 0.00 0.00; N 0.00 2.24 0.00; W 0.00 2.10 2.10; W 2.10 0.00 -2.10; W -2.10 0.00 2.10; W 0.00 -2.10 -2.10; W -2.10 0.00 -2.10; W 2.10 0.00 2.10; W 0.00 -2.10 2.10; W 0.00 2.10 -2.10; W -2.10 2.10 0.00; W 2.10 -2.10 0.00; W -2.10 -2.10 0.00; W 2.10 2.10 0.00"}, "the highest saddle, in r²SCAN": {"on a hop in which": "an atom of N moves 2.9 Å", "that atom's nearest atoms' distances, Å": {"W": [1.84, 1.85, 2.19], "K": [2.38]}, "guest's nearest atoms' distances, Å": {"N": [2.28, 2.29, 2.3, 2.3, 2.38, 2.44], "W": [2.84, 2.84, 2.89, 2.92]}, "guest's Bader charge, e": 0.54, "guest's Bader volume, Å³": 10.8, "guest's moment, μB": 0.0, "relaxation volume, Å³": 20.9, "atoms around the guest (x y z from it, Å)": "N -0.43 2.24 0.01; N -0.43 0.01 2.24; N -0.44 -2.26 0.05; N -0.45 0.05 -2.26; N 1.70 -1.18 -1.17; N -2.44 0.00 0.00; W 1.64 2.31 0.00; W 1.67 -0.01 2.30; W 1.60 0.20 -2.39; W 1.66 -2.39 0.22; W -0.37 -2.13 -2.08; W -0.39 2.09 2.12; W -0.40 -2.09 2.13; W -0.39 2.16 -2.11; W -2.43 0.01 -2.08; W -2.46 -2.08 0.02; W -2.47 2.08 0.01; W -2.49 0.00 2.08"}, "path": {"about": "Energies here are r²SCAN's with the quicker settings, over form A, which is the lowest with the final ones. These hops can be repeated without end, and each round advances the guest by 4.1 Å along [0 1 0] on average.", "forms": {"A": {"energy, eV": 0.0, "form": "The guest lies off the sites, 2.05 Å from the nearest."}, "B": {"energy, eV": 2.21, "form": "The guest lies off the sites, 1.75 Å from the nearest. Empty or shared site: N (1.8 Å from the guest). An atom of N (3.4 Å from the guest) lies off the sites, 2.2 Å from an atom of W."}}, "hops": [{"from": "A", "to": "B", "in which": "an atom of N moves 2.9 Å", "top, eV": 3.45}, {"from": "B", "to": "B", "in which": "the guest moves 3.5 Å", "top, eV": 3.49}, {"from": "B", "to": "A", "in which": "an atom of N moves 2.9 Å", "top, eV": 3.45}]}, "run_times": ["r²SCAN relaxation of the perfect supercell, in our DFT code (96 atoms): 46 s on 16 vCPUs (AMD EPYC).", "r²SCAN single points at the full cutoff, on the fine mesh with a search for lower electronic states, and on the coarse mesh, in our DFT code (96 atoms): 579 s on 16 vCPUs (AMD EPYC).", "single points in PBEsol, RPBE, optB86b-vdW, in our DFT code (96 atoms): 85 s on 8 vCPUs (AMD EPYC).", "relaxations of a reference crystal or molecule in each functional, in our DFT code, 8 runs (1 to 6 atoms): 7 to 14 s each on 8 vCPUs (AMD EPYC).", "a search for forms and paths with the learned potential PET-OMat-S 1.0, which only proposes structures, 2 runs (97 atoms): 625 to 1,068 s each on 8 vCPUs (Intel Xeon).", "a stretch of the search for the lowest path, which is many r²SCAN relaxations and elastic bands, in our DFT code, 2 runs (97 atoms): 111 to 192 s each on one H100.", "a search for forms and paths with the learned potential PET-MAD-S 1.6, which only proposes structures (97 atoms): 1,886 s on 8 vCPUs (Intel Xeon).", "r²SCAN single points at the full cutoff, on the fine mesh with a search for lower electronic states, and on the coarse mesh, in our DFT code, 3 runs (97 atoms): 36 to 40 s each on one H100.", "single points in PBEsol, RPBE, optB86b-vdW, in our DFT code (97 atoms): 16 s on one H100."]}